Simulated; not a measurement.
{"material": "Im-3m Na(110) on I-42d ZnGeP₂(100)", "family": "metals on semiconductors and insulators", "design": {"substrate": "ZnGeP2", "film": "Na", "fit": 1}, "method": "One abrupt interface between two stoichiometric slabs in vacuum, at 0 K, with the film strained to the substrate. Indices are on the axes of each space group's standard setting. Each crystal was relaxed beforehand in r²SCAN+rVV10 in VASP. The learned potential PET-MAD ranked its faces and endings, and with D3 chose the arrangement, and but for magnetic metals and some other magnets set the film's thinning and inner displacements and each slab's far face, which DFT holds as they are. r²SCAN+rVV10 in our DFT code (PAW, 480 eV, dipole correction) relaxed up to 6 Å on each side of the interface, and the same atoms of each slab alone, for up to three pairs of endings. The values are those of the pair with the highest work of separation less the cost of its two cuts, which is the potential's less what the bare slabs gain in DFT. Band edges are those of the unstrained bulk crystals in HSE06, plus any spin–orbit shift from r²SCAN in VASP, lined up by the atoms' potentials in each slab's middle, and followed to the interface along any field there.", "check_against_measurements": {"summary": "The barriers were compared with published measurements on 249 pairs, whatever face was measured and with a pair's two barriers related by its measured gap, and were 0.45 eV off for electrons and 0.53 for holes (root mean square), with the largest misses on wide gaps. Their differences between two substrates under one metal beat predicting none, though for electrons only narrowly without the gaps of over 5 eV, but those between two metals on one substrate didn't: they were 0.44 eV off against 0.38, though 70% of those measured at 0.2 eV or more had the right sign. The works were compared with those of 62 pairs, mostly from liquid drops on ceramics or glass and then raised by 28% (the median by which the solid metals' calculated surface energies exceed their liquids' measured surface tensions), and were 0.76 J/m² too high on average, most of all on nitrides, SiC and diamond, and their differences were worse than predicting none (1.04 against 0.54 J/m²). The dipole is unchecked. Where two metals' barriers were calculated to differ by 0.65 eV or more, the measured difference was typically a third of that, so a ranking of metals is the calculation's, and may not hold in real contacts. The 25 electron barriers that were calculated at 0.6 eV or less, with 1.5 eV or more for holes, were 0.5 eV too low on average. About a fifth of the library was added after this comparison: most of its magnets, ordered alloys and semimetals, every crystal of over 24 atoms, and those with Pr, Nd or a noble gas. Eleven electron barriers with those metals, seven of them Cr's, were then 0.77 eV off, or 0.43 without Cr on BN, which was 2.2 eV too low. Three more were stopped unfinished.", "properties": {"electron barrier": {"bar": "missed, with an error in a change of substrate of 0.63 eV, against a bar of 0.40 and 1.31 for predicting no change", "least_change_taken_as_resolved": "0.65 eV"}, "hole barrier": {"bar": "missed, with an error in a change of substrate of 0.80 eV, against a bar of 0.40 and 1.71 for predicting no change", "least_change_taken_as_resolved": "0.8 eV"}}, "failed": {"a barrier's change between two metals on one substrate": "an error of 0.44 eV, against a bar of 0.40 and 0.38 for predicting no change", "work of separation": "an error in a change of 1.04 J/m², against a bar of 0.45 and 0.54 for predicting no change"}}, "warnings": ["Nothing tests how far the two crystals would react in time, or whether this interface could be grown. Other faces, endings or oxygen contents can give very different values."], "caution": "Some of these results are doubtful; see the notes after them.", "substrate": {"formula": "ZnGeP2", "space_group": "I-42d", "lattice_lengths_A": [5.432, 5.432, 10.681], "face": "(100)", "cells_in_the_ending": 1, "outer_planes_before_relaxing": "P₂, Zn₂Ge₂ at 1.4 Å, P₄ at 2.7 Å (the cut goes through a plane of P₄, and leaves it partly filled, with P₂)", "on_the_relaxed_bare_face": "each element's outermost atom lies at a depth of 0.0 Å for P, 1.4 Å for Ge and 1.6 Å for Zn", "hse06_gap_eV": 1.87, "r2scan_rvv10_gap_without_spin_orbit_coupling_eV": 1.39, "spin_orbit_coupling_included": true, "bare_ionisation_energy_eV": 5.61, "bare_electron_affinity_eV": 3.74}, "film": {"formula": "Na", "space_group": "Im-3m", "lattice_lengths_A": [4.183, 4.183, 4.183], "face": "(110)", "cells_in_the_ending": 1, "outer_planes_before_relaxing": "Na, Na at 3.0 Å", "note": "The lattice lengths are the unstrained crystal's, and the bare levels the strained film's.", "bare_work_function_eV": 2.88}, "fit": "9 cells of Na(110) on 2 of ZnGeP₂(100), with [1-12] along [001], in 116.0 Å² and 180 atoms; the film is strained by +4.2% and +0.0% in the plane and −1.8% along its normal", "values": {"electron_barrier_eV": 0.82, "hole_barrier_eV": 1.05, "work_of_separation_J_per_m2": 1.18, "shortest_distance_across_A": 2.76, "interface_dipole_eV": -1.68}, "standard_errors": {}, "definitions": {"electron_barrier_eV": "The substrate's conduction edge less the Fermi level.", "hole_barrier_eV": "The Fermi level less the substrate's valence edge.", "work_of_separation_J_per_m2": "The energy to part the interface into two relaxed slabs, with the film still strained.", "shortest_distance_across_A": "The shortest distance between an atom of the substrate and one of the film.", "interface_dipole_eV": "How far joining raises the film's levels against the substrate's, from where a common vacuum level puts them."}, "search": ["the learned potential PET-MAD, with D3's dispersion, relaxed 32 placings of 2 pairs of endings, and has a work of separation of 1.34 J/m² for this one", "ZnGeP₂ ends, before relaxing and in one cell of its face, in P₂, Zn₂Ge₂ at 1.4 Å, P₄ at 2.7 Å (the cut goes through a plane of P₄, and leaves it partly filled, with P₂)"], "other_endings": ["in the same DFT with ZnGeP₂ ending in ZnGe, P₄ at 1.4 Å, Zn₂Ge₂ at 2.7 Å (the cut goes through a plane of Zn₂Ge₂, and leaves it partly filled, with ZnGe), which ranks 0.14 J/m² behind: electron barrier 1.03 eV, hole barrier 0.83 eV, dipole −1.21 eV and work of separation 1.15 J/m², with a bare ionisation energy of 4.92 eV for ZnGeP₂ and Na–P nearest across (its joined cell's furthest atom, of Zn, moved 1.87 Å; less sure, for a rearranged joined cell and a slab that may have changed form)"], "bonding": "shortest distance across 2.76 Å (Na–P, the film's atom first); contacts within 1.17 times their covalent radii and 0.7 Å of both atoms' shortest: Na–P 18.1 per nm² at 2.76–3.17 Å, Na–Ge 7.8 per nm² at 2.82–3.34 Å, Na–Zn 9.5 per nm² at 2.82–3.27 Å", "structure": {"cell_A": [[0.0, 10.681, 0.0], [-10.864, 0.0, 0.0], [0.0, 0.0, 48.0]], "symbols": "P P Zn Zn Ge Ge P P P P Zn Zn Ge Ge P P P P Zn Zn Ge Ge P P P P Zn Zn Ge Ge P P P P Zn Zn Ge Ge P P P P Zn Zn Ge Ge P P P P Zn Zn Ge Ge P P P P Zn Zn Ge Ge P P P P Zn Zn Ge Ge P P P P Zn Zn Ge Ge P P P P Zn Zn Ge Ge P P P P Zn Zn Ge Ge P P P P Zn Zn Ge Ge P P P P Zn Zn Ge Ge P P P P Zn Zn Ge Ge P P P P Zn Zn Ge Ge P P P P Zn Zn Ge Ge P P P P Zn Zn Ge Ge P P Na Na Na Na Na Na Na Na Na Na Na Na Na Na Na Na Na Na Na Na Na Na Na Na Na Na Na Na Na Na Na Na Na Na Na Na", "substrate_atoms": 144, "positions_from_the_learned_potential_A": [[-4.49, 2.16, 7.09], [-0.65, 3.75, 7.18], [-3.26, 7.3, 8.81], [-5.15, 0.52, 8.62], [-2.67, 2.9, 8.51], [-4.99, 5.46, 8.55], [-3.96, 4.04, 10.06], [-1.28, 6.57, 9.79], [-1.51, 1.32, 9.81], [-4.12, 9.34, 9.73], [-5.46, 2.62, 11.18], [-2.64, 5.4, 11.33], [-5.51, 8.05, 11.14], [-2.75, 10.64, 11.18], [-1.38, 9.35, 12.53], [-4.07, 1.3, 12.56], [-4.14, 6.75, 12.56], [-1.33, 3.99, 12.61], [-2.72, 8.01, 13.92], [-5.43, 0.0, 13.92], [-2.72, 2.67, 13.92], [-5.43, 5.34, 13.92], [-4.07, 4.01, 15.26], [-1.34, 6.68, 15.28], [-1.38, 1.34, 15.28], [-4.07, 9.35, 15.3], [-5.43, 2.67, 16.64], [-2.72, 5.34, 16.64], [-5.43, 8.01, 16.64], [-2.72, 0.0, 16.64], [-1.36, 9.35, 17.97], [-4.05, 1.34, 18.0], [-4.1, 6.68, 18.0], [-1.36, 4.01, 18.02], [-2.72, 8.01, 19.35], [-5.43, 0.0, 19.35], [-2.72, 2.67, 19.35], [-5.43, 5.34, 19.35], [-4.07, 4.01, 20.69], [-1.34, 6.68, 20.71], [-1.38, 1.34, 20.71], [-4.07, 9.35, 20.73], [-5.43, 2.67, 22.07], [-2.72, 5.34, 22.07], [-5.43, 8.01, 22.07], [-2.72, 0.0, 22.07], [-1.36, 9.35, 23.4], [-4.05, 1.34, 23.43], [-4.1, 6.68, 23.43], [-1.36, 4.01, 23.45], [-2.72, 8.01, 24.79], [-5.43, 0.0, 24.79], [-2.72, 2.67, 24.79], [-5.43, 5.34, 24.79], [-4.05, 4.02, 26.14], [-1.31, 6.7, 26.17], [-1.38, 1.33, 26.15], [-4.04, 9.39, 26.13], [-5.41, 2.65, 27.45], [-2.65, 5.35, 27.52], [-5.38, 7.99, 27.36], [-2.73, 0.03, 27.53], [-1.47, 9.33, 28.99], [-4.08, 1.38, 28.9], [-4.09, 6.74, 28.8], [-1.28, 4.02, 28.88], [-3.7, 8.84, 30.04], [-5.45, 10.66, 30.23], [-2.75, 2.83, 30.22], [-5.62, 5.53, 30.12], [-4.08, 4.34, 31.6], [-1.63, 1.5, 31.8], [-9.92, 2.16, 7.09], [-6.08, 3.75, 7.18], [-8.7, 7.3, 8.81], [-10.58, 0.52, 8.62], [-8.1, 2.9, 8.51], [-10.43, 5.46, 8.55], [-9.39, 4.04, 10.06], [-6.71, 6.57, 9.79], [-6.94, 1.32, 9.81], [-9.55, 9.34, 9.73], [-0.02, 2.62, 11.18], [-8.08, 5.4, 11.33], [-0.08, 8.05, 11.14], [-8.18, 10.64, 11.18], [-6.81, 9.35, 12.53], [-9.5, 1.3, 12.56], [-9.57, 6.75, 12.56], [-6.76, 3.99, 12.61], [-8.15, 8.01, 13.92], [0.0, 0.0, 13.92], [-8.15, 2.67, 13.92], [0.0, 5.34, 13.92], [-9.51, 4.01, 15.26], [-6.77, 6.68, 15.28], [-6.81, 1.34, 15.28], [-9.51, 9.35, 15.3], [0.0, 2.67, 16.64], [-8.15, 5.34, 16.64], [0.0, 8.01, 16.64], [-8.15, 0.0, 16.64], [-6.79, 9.35, 17.97], [-9.48, 1.34, 18.0], [-9.53, 6.68, 18.0], [-6.79, 4.01, 18.02], [-8.15, 8.01, 19.35], [0.0, 0.0, 19.35], [-8.15, 2.67, 19.35], [0.0, 5.34, 19.35], [-9.51, 4.01, 20.69], [-6.77, 6.68, 20.71], [-6.81, 1.34, 20.71], [-9.51, 9.35, 20.73], [0.0, 2.67, 22.07], [-8.15, 5.34, 22.07], [0.0, 8.01, 22.07], [-8.15, 0.0, 22.07], [-6.79, 9.35, 23.4], [-9.48, 1.34, 23.43], [-9.53, 6.68, 23.43], [-6.79, 4.01, 23.45], [-8.15, 8.01, 24.79], [0.0, 0.0, 24.79], [-8.15, 2.67, 24.79], [0.0, 5.34, 24.79], [-9.51, 4.0, 26.13], [-6.79, 6.65, 26.12], [-6.82, 1.31, 26.15], [-9.54, 9.33, 26.18], [-0.0, 2.65, 27.5], [-8.16, 5.31, 27.52], [-0.0, 8.02, 27.59], [-8.17, 10.63, 27.49], [-6.73, 9.25, 28.8], [-9.45, 1.33, 28.91], [-9.54, 6.63, 28.96], [-6.74, 3.95, 28.81], [-7.5, 7.24, 29.9], [-0.49, 0.51, 30.02], [-8.02, 2.64, 30.25], [-0.01, 5.33, 30.4], [-9.28, 4.05, 31.64], [-6.97, 1.1, 31.73], [-0.77, 6.21, 40.91], [-10.43, 4.43, 38.01], [-0.73, 6.4, 35.31], [-9.37, 6.85, 32.42], [-4.39, 6.21, 40.91], [-3.18, 4.43, 38.01], [-4.0, 5.61, 34.38], [-2.43, 6.54, 31.07], [-3.18, 9.77, 40.91], [-1.98, 7.99, 38.01], [-3.75, 9.29, 35.23], [-1.87, 9.48, 32.32], [-1.98, 2.65, 40.91], [-0.77, 0.87, 38.01], [-1.9, 1.95, 34.97], [-1.15, 4.09, 32.69], [-8.01, 6.21, 40.91], [-6.8, 4.43, 38.01], [-7.37, 6.74, 35.27], [-6.67, 4.02, 32.56], [-6.8, 9.77, 40.91], [-5.6, 7.99, 38.01], [-7.2, 10.38, 34.3], [-5.65, 8.1, 32.14], [-5.6, 2.65, 40.91], [-4.39, 0.87, 38.01], [-5.61, 2.6, 35.48], [-4.33, 1.49, 32.45], [-10.43, 9.77, 40.91], [-9.22, 7.99, 38.01], [-10.46, 9.67, 35.16], [-8.74, 9.76, 30.73], [-9.22, 2.65, 40.91], [-8.01, 0.87, 38.01], [-9.18, 3.53, 34.95], [-9.79, 1.45, 32.54]], "relaxed_positions_A": [[-4.49, 2.16, 7.09], [-0.65, 3.75, 7.18], [-3.26, 7.3, 8.81], [-5.15, 0.52, 8.62], [-2.67, 2.9, 8.51], [-4.99, 5.46, 8.55], [-3.96, 4.04, 10.06], [-1.28, 6.57, 9.79], [-1.51, 1.32, 9.81], [-4.12, 9.34, 9.73], [-5.46, 2.62, 11.18], [-2.64, 5.4, 11.33], [-5.51, 8.05, 11.14], [-2.75, 10.64, 11.18], [-1.38, 9.35, 12.53], [-4.07, 1.3, 12.56], [-4.14, 6.75, 12.56], [-1.33, 3.99, 12.61], [-2.72, 8.01, 13.92], [-5.43, 0.0, 13.92], [-2.72, 2.67, 13.92], [-5.43, 5.34, 13.92], [-4.07, 4.01, 15.26], [-1.34, 6.68, 15.28], [-1.38, 1.34, 15.28], [-4.07, 9.35, 15.3], [-5.43, 2.67, 16.64], [-2.72, 5.34, 16.64], [-5.43, 8.01, 16.64], [-2.72, 0.0, 16.64], [-1.36, 9.35, 17.97], [-4.05, 1.34, 18.0], [-4.1, 6.68, 18.0], [-1.36, 4.01, 18.02], [-2.72, 8.01, 19.35], [-5.43, 0.0, 19.35], [-2.72, 2.67, 19.35], [-5.43, 5.34, 19.35], [-4.07, 4.01, 20.69], [-1.34, 6.68, 20.71], [-1.38, 1.34, 20.71], [-4.07, 9.35, 20.73], [-5.43, 2.67, 22.07], [-2.72, 5.34, 22.07], [-5.43, 8.01, 22.07], [-2.72, 0.0, 22.07], [-1.36, 9.35, 23.4], [-4.05, 1.34, 23.43], [-4.1, 6.68, 23.43], [-1.36, 4.01, 23.45], [-2.72, 8.01, 24.79], [-5.43, 0.0, 24.79], [-2.72, 2.67, 24.79], [-5.43, 5.34, 24.79], [-4.05, 4.02, 26.13], [-1.31, 6.71, 26.17], [-1.38, 1.32, 26.15], [-4.05, 9.38, 26.13], [-5.41, 2.64, 27.44], [-2.66, 5.35, 27.51], [-5.41, 8.0, 27.39], [-2.74, 0.03, 27.53], [-1.47, 9.32, 28.98], [-4.08, 1.39, 28.89], [-4.1, 6.72, 28.79], [-1.28, 4.03, 28.88], [-3.75, 8.85, 30.05], [-5.48, 10.68, 30.2], [-2.77, 2.85, 30.23], [-5.64, 5.56, 30.13], [-4.08, 4.36, 31.57], [-1.63, 1.51, 31.79], [-9.92, 2.16, 7.09], [-6.08, 3.75, 7.18], [-8.7, 7.3, 8.81], [-10.58, 0.52, 8.62], [-8.1, 2.9, 8.51], [-10.43, 5.46, 8.55], [-9.39, 4.04, 10.06], [-6.71, 6.57, 9.79], [-6.94, 1.32, 9.81], [-9.55, 9.34, 9.73], [-0.02, 2.62, 11.18], [-8.08, 5.4, 11.33], [-0.08, 8.05, 11.14], [-8.18, 10.64, 11.18], [-6.81, 9.35, 12.53], [-9.5, 1.3, 12.56], [-9.57, 6.75, 12.56], [-6.76, 3.99, 12.61], [-8.15, 8.01, 13.92], [0.0, 0.0, 13.92], [-8.15, 2.67, 13.92], [0.0, 5.34, 13.92], [-9.51, 4.01, 15.26], [-6.77, 6.68, 15.28], [-6.81, 1.34, 15.28], [-9.51, 9.35, 15.3], [0.0, 2.67, 16.64], [-8.15, 5.34, 16.64], [0.0, 8.01, 16.64], [-8.15, 0.0, 16.64], [-6.79, 9.35, 17.97], [-9.48, 1.34, 18.0], [-9.53, 6.68, 18.0], [-6.79, 4.01, 18.02], [-8.15, 8.01, 19.35], [0.0, 0.0, 19.35], [-8.15, 2.67, 19.35], [0.0, 5.34, 19.35], [-9.51, 4.01, 20.69], [-6.77, 6.68, 20.71], [-6.81, 1.34, 20.71], [-9.51, 9.35, 20.73], [0.0, 2.67, 22.07], [-8.15, 5.34, 22.07], [0.0, 8.01, 22.07], [-8.15, 0.0, 22.07], [-6.79, 9.35, 23.4], [-9.48, 1.34, 23.43], [-9.53, 6.68, 23.43], [-6.79, 4.01, 23.45], [-8.15, 8.01, 24.79], [0.0, 0.0, 24.79], [-8.15, 2.67, 24.79], [0.0, 5.34, 24.79], [-9.52, 3.99, 26.12], [-6.79, 6.65, 26.12], [-6.83, 1.3, 26.15], [-9.54, 9.32, 26.18], [-0.0, 2.64, 27.51], [-8.16, 5.29, 27.5], [0.02, 8.01, 27.6], [-8.16, 10.62, 27.51], [-6.77, 9.24, 28.83], [-9.45, 1.32, 28.92], [-9.48, 6.62, 28.93], [-6.74, 3.96, 28.8], [-7.57, 7.3, 30.19], [-0.49, 0.5, 30.03], [-8.0, 2.65, 30.25], [0.03, 5.35, 30.36], [-9.27, 4.07, 31.6], [-6.95, 1.15, 31.72], [-0.76, 6.24, 40.9], [-10.42, 4.46, 38.0], [-0.73, 6.42, 35.36], [-9.42, 6.88, 32.52], [-4.38, 6.24, 40.9], [-3.17, 4.46, 38.0], [-4.0, 5.59, 34.42], [-2.41, 6.56, 31.07], [-3.17, 9.8, 40.9], [-1.97, 8.02, 38.0], [-3.74, 9.27, 35.3], [-1.87, 9.49, 32.37], [-1.97, 2.68, 40.9], [-0.76, 0.9, 38.0], [-1.93, 1.9, 34.98], [-1.13, 4.12, 32.71], [-8.0, 6.24, 40.9], [-6.8, 4.46, 38.0], [-7.36, 6.8, 35.29], [-6.67, 4.06, 32.62], [-6.8, 9.8, 40.9], [-5.59, 8.02, 38.0], [-7.22, 10.44, 34.35], [-5.65, 8.13, 32.25], [-5.59, 2.68, 40.9], [-4.38, 0.9, 38.0], [-5.59, 2.63, 35.56], [-4.33, 1.5, 32.5], [-10.42, 9.8, 40.9], [-9.21, 8.02, 38.0], [-10.51, 9.66, 35.23], [-8.74, 9.78, 30.86], [-9.21, 2.68, 40.9], [-8.0, 0.9, 38.0], [-9.15, 3.58, 35.04], [-9.8, 1.49, 32.59]], "largest_force_eV_per_A": 0.025}, "notes_on_the_results": {"known_limit": "Against measurements of liquid metals on crystals with a gap, this method's works of separation did worse than predicting no change. They are those of ideal, clean faces, and can be many times the measured ones, above all on diamond, SiC and nitrides. Our DFT code often warns that a k-mesh, which is shifted off Γ, lacks the crystal's symmetry. For 107 bulk crystals with that warning, the HSE06 gaps were within 0.1 eV of VASP's. Its effect on the slabs is untested. ", "warnings": ["ZnGeP₂'s bare levels, and so the dipole, are those of its partly filled plane, and may be far from a real surface's. So may the line-up, where the crystals hardly bond.", "The joined cell has rearranged, moving an atom of Zn in ZnGeP₂ by 1.3 Å and an atom of Na in Na by 3.3 Å, and another search could end elsewhere.", "In the joined cell, through much of the slab of Na, some distances between neighbours have changed by about 0.4 Å beyond any strain, so it may no longer have the structure that is named."]}, "run_times": ["structure search with the learned potential PET-MAD and D3 (180 atoms): 517 s on 16 vCPUs (AMD EPYC).", "r²SCAN+rVV10 potentials and edges of a bulk crystal in our DFT code (8 atoms): 5 s on 16 vCPUs (AMD EPYC).", "HSE06 band edges of a bulk crystal in our DFT code (8 atoms): 21 s on 16 vCPUs (AMD EPYC).", "r²SCAN+rVV10 relaxation of a slab in our DFT code, 5 runs (36 to 180 atoms): 17 to 444 s each on 16 vCPUs (AMD EPYC, Intel Xeon).", "r²SCAN+rVV10 single point of a slab in our DFT code, 4 runs (144 to 180 atoms): 129 to 300 s each on 60 vCPUs (AMD EPYC, Intel Xeon).", "r²SCAN+rVV10 single point of a slab in our DFT code (36 atoms): 35 s on 16 vCPUs (AMD EPYC)."]}